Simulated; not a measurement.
{"material": "P-3m1 HfS₂(0001) on R-3c Ga₂O₃(0001)", "family": "junctions of semiconductors and insulators", "design": {"substrate": "Ga2O3 R-3c", "film": "HfS2", "fit": 1}, "method": "One abrupt interface between two stoichiometric slabs in vacuum, at 0 K, with the film strained to the substrate. Indices are on the axes of each space group's standard setting. Each crystal was relaxed beforehand in r²SCAN+rVV10 in VASP. The learned potential PET-MAD ranked its faces and endings, and with D3 chose the arrangement, and but for magnetic metals and some other magnets set the film's thinning and inner displacements and each slab's far face, which DFT holds as they are. r²SCAN+rVV10 in our DFT code (PAW, 480 eV, dipole correction) relaxed up to 6 Å on each side of the interface, and the same atoms of each slab alone, for up to three pairs of endings. The values are those of the pair with the highest work of separation less the cost of its two cuts, which is the potential's less what the bare slabs gain in DFT. Band edges are those of the unstrained bulk crystals in HSE06, plus any spin–orbit shift from r²SCAN in VASP, lined up by the atoms' potentials in each slab's middle, and followed to the interface along any field there.", "check_against_measurements": {"summary": "The valence offsets were compared with published measurements on 103 pairs, whatever face was measured, and the conduction offsets on 40, many of them derived from measured gaps. They were 0.91 and 0.93 eV off (root mean square). Half of the valence offsets were within 0.38 eV, but 19 missed by over 1 eV, and the worst by 3.9 eV. Sorted afterwards, those with a face that is said to be made neutral by a partly filled plane, or with a warning of a field, did no better than predicting no change, and those with a gap of over 6 eV were about 1.2 eV off. The work and the dipole are unchecked. About a fifth of the library was added after this comparison: most of its magnets, ordered alloys and semimetals, every crystal of over 24 atoms, and those with Pr, Nd or a noble gas.", "properties": {"valence offset": {"bar": "missed, with a mean error in a change of 0.92 eV, against a bar of 0.35 and 1.76 for predicting no change", "least_change_taken_as_resolved": "0.95 eV"}, "conduction offset": {"bar": "missed, with a mean error in a change of 0.70 eV, against a bar of 0.35 and 1.42 for predicting no change", "least_change_taken_as_resolved": "0.95 eV"}}}, "known_limit": "Our DFT code often warns that a k-mesh, which is shifted off Γ, lacks the crystal's symmetry. For 107 bulk crystals with that warning, the HSE06 gaps were within 0.1 eV of VASP's. Its effect on the slabs is untested.", "warnings": ["Nothing tests how far the two crystals would react in time, or whether this interface could be grown. Other faces, endings or oxygen contents can give very different values."], "substrate": {"formula": "Ga2O3", "space_group": "R-3c", "lattice_lengths_A": [4.985, 4.985, 13.421], "face": "(0001)", "cells_in_the_ending": 1, "outer_planes_before_relaxing": "Ga, O₃ at 0.8 Å, Ga at 1.6 Å, Ga at 2.2 Å", "on_the_relaxed_bare_face": "each element's outermost atom lies at a depth of 0.0 Å for Ga and 0.1 Å for O", "hse06_gap_eV": 4.63, "r2scan_rvv10_gap_without_spin_orbit_coupling_eV": 3.53, "spin_orbit_coupling_included": true, "bare_ionisation_energy_eV": 7.95, "bare_electron_affinity_eV": 3.31}, "film": {"formula": "HfS2", "space_group": "P-3m1", "lattice_lengths_A": [3.63, 3.63, 5.885], "face": "(0001)", "cells_in_the_ending": 1, "outer_planes_before_relaxing": "S, Hf at 1.4 Å, S at 2.9 Å", "on_the_relaxed_bare_face": "each element's outermost atom lies at a depth of 0.0 Å for S and 1.4 Å for Hf", "note": "The lattice lengths are the unstrained crystal's, and the bare levels the strained film's.", "hse06_gap_eV": 1.85, "r2scan_rvv10_gap_without_spin_orbit_coupling_eV": 1.33, "spin_orbit_coupling_included": true, "bare_ionisation_energy_eV": 6.96, "bare_electron_affinity_eV": 5.11}, "fit": "7 cells of HfS₂(0001) on 4 of Ga₂O₃(0001), with [41-50] along [1-210], in 86.1 Å² and 244 atoms; the film is strained by +3.8% and +3.8% in the plane and −2.5% along its normal", "values": {"valence_offset_eV": 0.32, "conduction_offset_eV": -2.46, "work_of_separation_J_per_m2": 0.39, "shortest_distance_across_A": 2.72, "interface_dipole_eV": -0.66, "alignment": "straddling (type I), with the lower conduction edge in HfS₂ and the higher valence edge in HfS₂"}, "standard_errors": {}, "definitions": {"valence_offset_eV": "The film's valence edge less the substrate's.", "conduction_offset_eV": "The film's conduction edge less the substrate's.", "work_of_separation_J_per_m2": "The energy to part the interface into two relaxed slabs, with the film still strained.", "shortest_distance_across_A": "The shortest distance between an atom of the substrate and one of the film.", "interface_dipole_eV": "How far joining raises the film's levels against the substrate's, from where a common vacuum level puts them."}, "search": ["the learned potential PET-MAD, with D3's dispersion, relaxed 32 placings, and has a work of separation of 0.43 J/m² for this one", "Ga₂O₃ ends, before relaxing and in one cell of its face, in Ga, O₃ at 0.8 Å, Ga at 1.6 Å, Ga at 2.2 Å", "HfS₂ ends, before relaxing and in one cell of its face, in S, Hf at 1.4 Å, S at 2.9 Å"], "other_endings": [], "bonding": "shortest distance across 2.72 Å (S–Ga, the film's atom first); contacts within 1.17 times their covalent radii and 0.7 Å of both atoms' shortest: none", "structure": {"cell_A": [[9.971, 0.0, 0.0], [-4.985, 8.635, 0.0], [0.0, 0.0, 51.84]], "symbols": "Ga O O O Ga Ga O O O Ga Ga O O O Ga Ga O O O Ga Ga O O O Ga Ga O O O Ga Ga O O O Ga Ga O O O Ga Ga O O O Ga Ga O O O Ga Ga O O O Ga Ga O O O Ga Ga O O O Ga Ga O O O Ga Ga O O O Ga Ga O O O Ga Ga O O O Ga Ga O O O Ga Ga O O O Ga Ga O O O Ga Ga O O O Ga Ga O O O Ga Ga O O O Ga Ga O O O Ga Ga O O O Ga Ga O O O Ga Ga O O O Ga Ga O O O Ga Ga O O O Ga Ga O O O Ga Ga O O O Ga Ga O O O Ga S Hf S S Hf S S Hf S S Hf S S Hf S S Hf S S Hf S S Hf S S Hf S S Hf S S Hf S S Hf S S Hf S S Hf S S Hf S S Hf S S Hf S S Hf S S Hf S S Hf S S Hf S S Hf S S Hf S S Hf S S Hf S S Hf S S Hf S S Hf S", "substrate_atoms": 160, "positions_from_the_learned_potential_A": [[-0.0, 2.88, 6.57], [1.77, 2.94, 6.71], [-0.94, 4.38, 6.71], [4.15, 1.32, 6.71], [2.49, 1.44, 7.6], [2.49, 4.32, 7.95], [3.26, 2.78, 8.95], [0.95, 1.43, 8.95], [3.27, 0.11, 8.95], [-0.0, 2.88, 9.8], [2.49, 1.44, 10.37], [-0.76, 1.57, 11.2], [1.51, 2.88, 11.2], [-0.76, 4.19, 11.2], [2.49, 4.32, 12.02], [-0.0, 2.88, 12.61], [0.76, 1.31, 13.43], [0.98, 4.32, 13.43], [3.25, 3.01, 13.43], [2.49, 1.44, 14.26], [2.49, 4.32, 14.85], [1.74, 0.13, 15.67], [4.01, 1.44, 15.67], [1.74, 2.75, 15.67], [-0.0, 2.88, 16.5], [2.49, 1.44, 17.08], [0.76, 4.18, 17.89], [-1.51, 2.89, 17.89], [0.76, 1.56, 17.89], [2.49, 4.31, 18.74], [-0.0, 2.89, 19.31], [1.73, 2.98, 20.15], [-0.95, 4.35, 20.14], [4.21, 1.33, 20.14], [2.49, 1.44, 21.14], [2.46, 4.32, 21.52], [3.22, 2.81, 22.38], [0.94, 1.38, 22.4], [3.35, 0.12, 22.38], [-0.04, 2.84, 22.74], [-2.49, 7.2, 6.57], [-0.73, 7.26, 6.71], [1.55, 0.06, 6.71], [1.66, 5.63, 6.71], [-0.0, 5.76, 7.6], [4.98, 0.0, 7.95], [0.77, 7.09, 8.95], [-1.54, 5.75, 8.95], [0.78, 4.42, 8.95], [-2.49, 7.2, 9.8], [-0.0, 5.76, 10.37], [-3.25, 5.89, 11.2], [-0.98, 7.2, 11.2], [-3.25, 8.51, 11.2], [-0.0, 8.64, 12.02], [-2.49, 7.2, 12.61], [-1.74, 5.63, 13.43], [-1.51, 8.64, 13.43], [0.76, 7.33, 13.43], [-0.0, 5.76, 14.26], [-0.0, 8.64, 14.85], [-0.76, 4.45, 15.67], [1.51, 5.76, 15.67], [-0.76, 7.07, 15.67], [-2.49, 7.2, 16.5], [-0.0, 5.76, 17.08], [-1.72, 8.5, 17.9], [-4.0, 7.21, 17.89], [-1.74, 5.89, 17.89], [5.0, 0.0, 18.73], [-2.48, 7.2, 19.3], [-0.75, 7.29, 20.17], [1.55, 0.0, 20.16], [1.71, 5.63, 20.16], [0.01, 5.75, 21.19], [0.03, 8.6, 21.5], [0.78, 7.13, 22.42], [-1.57, 5.72, 22.42], [0.8, 4.4, 22.44], [-2.51, 7.22, 22.57], [4.99, 2.88, 6.57], [6.75, 2.94, 6.71], [4.05, 4.38, 6.71], [9.14, 1.32, 6.71], [7.48, 1.44, 7.6], [7.48, 4.32, 7.95], [8.24, 2.78, 8.95], [5.94, 1.43, 8.95], [8.25, 0.11, 8.95], [4.98, 2.88, 9.8], [7.48, 1.44, 10.37], [4.23, 1.57, 11.2], [6.5, 2.88, 11.2], [4.23, 4.19, 11.2], [7.48, 4.32, 12.02], [4.99, 2.88, 12.61], [5.74, 1.31, 13.43], [5.97, 4.32, 13.43], [8.23, 3.01, 13.43], [7.48, 1.44, 14.26], [7.48, 4.32, 14.85], [6.72, 0.13, 15.67], [8.99, 1.44, 15.67], [6.72, 2.75, 15.67], [4.99, 2.88, 16.5], [7.48, 1.44, 17.08], [5.75, 4.19, 17.89], [3.47, 2.89, 17.89], [5.74, 1.56, 17.88], [-2.49, 4.32, 18.73], [4.98, 2.88, 19.28], [6.71, 2.98, 20.12], [4.03, 4.32, 20.15], [9.2, 1.32, 20.12], [7.49, 1.44, 21.11], [-2.48, 4.34, 21.48], [8.19, 2.82, 22.33], [5.93, 1.38, 22.34], [8.31, 0.14, 22.37], [4.99, 2.87, 22.42], [2.49, 7.2, 6.57], [4.26, 7.26, 6.71], [6.54, 0.06, 6.71], [6.65, 5.63, 6.71], [4.98, 5.76, 7.6], [9.97, 0.0, 7.95], [5.75, 7.09, 8.95], [3.44, 5.75, 8.95], [5.76, 4.42, 8.95], [2.49, 7.2, 9.8], [4.99, 5.76, 10.37], [1.74, 5.89, 11.2], [4.01, 7.2, 11.2], [1.74, 8.51, 11.2], [4.99, 8.64, 12.02], [2.49, 7.2, 12.61], [3.25, 5.63, 13.43], [3.47, 8.64, 13.43], [5.74, 7.33, 13.43], [4.99, 5.76, 14.26], [4.99, 8.64, 14.85], [4.23, 4.45, 15.67], [6.5, 5.76, 15.67], [4.23, 7.07, 15.67], [2.49, 7.2, 16.5], [4.99, 5.76, 17.08], [3.25, 8.5, 17.89], [0.98, 7.2, 17.9], [3.24, 5.88, 17.9], [9.97, 0.0, 18.73], [2.49, 7.18, 19.31], [4.23, 7.3, 20.14], [6.52, 0.0, 20.12], [6.7, 5.66, 20.15], [4.97, 5.76, 21.13], [-0.0, 0.01, 21.5], [5.69, 7.14, 22.4], [3.42, 5.68, 22.38], [5.81, 4.44, 22.35], [2.55, 7.2, 22.75], [-2.27, 6.5, 45.27], [-0.84, 8.14, 43.9], [-0.14, 6.09, 42.53], [-2.28, 6.5, 39.52], [-0.85, 8.14, 38.15], [-0.14, 6.09, 36.78], [-2.28, 6.5, 33.78], [-0.85, 8.14, 32.41], [-0.14, 6.09, 31.04], [-2.3, 6.51, 28.03], [-0.83, 8.14, 26.67], [-0.13, 6.09, 25.31], [4.14, 5.27, 45.27], [5.57, 6.9, 43.9], [6.27, 4.85, 42.53], [4.13, 5.27, 39.52], [5.56, 6.91, 38.15], [6.27, 4.85, 36.78], [4.13, 5.27, 33.78], [5.56, 6.91, 32.41], [6.27, 4.85, 31.04], [4.14, 5.3, 28.03], [5.58, 6.9, 26.62], [6.27, 4.85, 25.3], [6.99, 2.8, 45.27], [-1.56, 4.44, 43.9], [-0.85, 2.39, 42.53], [6.98, 2.8, 39.52], [-1.57, 4.44, 38.15], [-0.85, 2.39, 36.78], [6.98, 2.8, 33.78], [-1.57, 4.44, 32.41], [-0.85, 2.39, 31.04], [7.02, 2.79, 28.0], [-1.57, 4.49, 26.66], [-0.78, 2.43, 25.24], [0.58, 4.03, 45.27], [2.0, 5.67, 43.9], [2.71, 3.62, 42.53], [0.57, 4.03, 39.52], [1.99, 5.68, 38.15], [2.71, 3.62, 36.78], [0.57, 4.03, 33.78], [1.99, 5.68, 32.41], [2.71, 3.62, 31.04], [0.56, 4.01, 28.05], [1.96, 5.64, 26.7], [2.72, 3.63, 25.32], [3.43, 1.57, 45.27], [4.85, 3.2, 43.9], [5.56, 1.15, 42.53], [3.42, 1.57, 39.52], [4.84, 3.21, 38.15], [5.56, 1.15, 36.78], [3.42, 1.57, 33.78], [4.84, 3.21, 32.41], [5.56, 1.15, 31.04], [3.43, 1.56, 28.05], [4.84, 3.23, 26.69], [5.53, 1.18, 25.3], [1.29, 7.73, 45.27], [7.7, 0.74, 43.9], [3.42, 7.32, 42.53], [1.28, 7.73, 39.52], [7.69, 0.74, 38.15], [3.42, 7.32, 36.78], [1.28, 7.73, 33.78], [7.69, 0.74, 32.41], [3.42, 7.32, 31.04], [1.32, 7.76, 28.02], [7.66, 0.76, 26.61], [3.35, 7.3, 25.24], [-0.14, 0.33, 45.27], [1.29, 1.97, 43.9], [-2.99, 8.55, 42.53], [-0.14, 0.33, 39.52], [1.28, 1.98, 38.15], [-2.99, 8.56, 36.78], [-0.14, 0.33, 33.78], [1.28, 1.98, 32.41], [-2.99, 8.56, 31.04], [-0.17, 0.32, 27.96], [1.33, 1.97, 26.68], [-2.96, 8.54, 25.28]], "relaxed_positions_A": [[-0.0, 2.88, 6.57], [1.77, 2.94, 6.71], [-0.94, 4.38, 6.71], [4.15, 1.32, 6.71], [2.49, 1.44, 7.6], [2.49, 4.32, 7.95], [3.26, 2.78, 8.95], [0.95, 1.43, 8.95], [3.27, 0.11, 8.95], [-0.0, 2.88, 9.8], [2.49, 1.44, 10.37], [-0.76, 1.57, 11.2], [1.51, 2.88, 11.2], [-0.76, 4.19, 11.2], [2.49, 4.32, 12.02], [0.0, 2.88, 12.61], [0.76, 1.31, 13.43], [0.98, 4.32, 13.43], [3.25, 3.01, 13.43], [2.49, 1.44, 14.26], [2.49, 4.32, 14.85], [1.74, 0.13, 15.67], [4.01, 1.44, 15.67], [1.74, 2.75, 15.67], [0.0, 2.88, 16.5], [2.49, 1.44, 17.08], [0.76, 4.19, 17.9], [-1.51, 2.88, 17.9], [0.76, 1.56, 17.9], [2.49, 4.31, 18.74], [-0.0, 2.89, 19.3], [1.73, 2.98, 20.15], [-0.95, 4.34, 20.14], [4.21, 1.34, 20.14], [2.49, 1.44, 21.14], [2.47, 4.32, 21.5], [3.21, 2.81, 22.37], [0.93, 1.38, 22.39], [3.35, 0.13, 22.37], [-0.03, 2.85, 22.65], [-2.49, 7.2, 6.57], [-0.73, 7.26, 6.71], [1.55, 0.06, 6.71], [1.66, 5.63, 6.71], [-0.0, 5.76, 7.6], [4.98, 0.0, 7.95], [0.77, 7.09, 8.95], [-1.54, 5.75, 8.95], [0.78, 4.42, 8.95], [-2.49, 7.2, 9.8], [-0.0, 5.76, 10.37], [-3.25, 5.89, 11.2], [-0.98, 7.2, 11.2], [-3.25, 8.51, 11.2], [0.0, 8.64, 12.02], [-2.49, 7.2, 12.61], [-1.74, 5.63, 13.43], [-1.51, 8.64, 13.43], [0.76, 7.33, 13.43], [0.0, 5.76, 14.26], [0.0, 8.64, 14.85], [-0.76, 4.45, 15.67], [1.51, 5.76, 15.67], [-0.76, 7.07, 15.67], [-2.49, 7.2, 16.5], [0.0, 5.76, 17.08], [-1.72, 8.51, 17.91], [-4.01, 7.2, 17.9], [-1.74, 5.88, 17.9], [4.99, -0.0, 18.73], [-2.48, 7.2, 19.29], [-0.76, 7.29, 20.16], [1.55, 0.0, 20.16], [1.71, 5.64, 20.16], [0.01, 5.75, 21.17], [0.02, 8.61, 21.48], [0.77, 7.14, 22.4], [-1.57, 5.71, 22.4], [0.81, 4.41, 22.42], [-2.51, 7.22, 22.5], [4.99, 2.88, 6.57], [6.75, 2.94, 6.71], [4.05, 4.38, 6.71], [9.14, 1.32, 6.71], [7.48, 1.44, 7.6], [7.48, 4.32, 7.95], [8.24, 2.78, 8.95], [5.94, 1.43, 8.95], [8.25, 0.11, 8.95], [4.98, 2.88, 9.8], [7.48, 1.44, 10.37], [4.23, 1.57, 11.2], [6.5, 2.88, 11.2], [4.23, 4.19, 11.2], [7.48, 4.32, 12.02], [4.99, 2.88, 12.61], [5.74, 1.31, 13.43], [5.97, 4.32, 13.43], [8.23, 3.01, 13.43], [7.48, 1.44, 14.26], [7.48, 4.32, 14.85], [6.72, 0.13, 15.67], [8.99, 1.44, 15.67], [6.72, 2.75, 15.67], [4.99, 2.88, 16.5], [7.48, 1.44, 17.08], [5.75, 4.19, 17.9], [3.47, 2.89, 17.9], [5.73, 1.56, 17.89], [-2.49, 4.32, 18.72], [4.98, 2.88, 19.27], [6.71, 2.98, 20.13], [4.04, 4.31, 20.15], [9.2, 1.33, 20.13], [7.49, 1.44, 21.11], [-2.48, 4.33, 21.47], [8.19, 2.82, 22.34], [5.93, 1.38, 22.34], [8.31, 0.14, 22.36], [4.99, 2.87, 22.38], [2.49, 7.2, 6.57], [4.26, 7.26, 6.71], [6.54, 0.06, 6.71], [6.65, 5.63, 6.71], [4.98, 5.76, 7.6], [9.97, 0.0, 7.95], [5.75, 7.09, 8.95], [3.44, 5.75, 8.95], [5.76, 4.42, 8.95], [2.49, 7.2, 9.8], [4.99, 5.76, 10.37], [1.74, 5.89, 11.2], [4.01, 7.2, 11.2], [1.74, 8.51, 11.2], [4.99, 8.64, 12.02], [2.49, 7.2, 12.61], [3.25, 5.63, 13.43], [3.47, 8.64, 13.43], [5.74, 7.33, 13.43], [4.99, 5.76, 14.26], [4.99, 8.64, 14.85], [4.23, 4.45, 15.67], [6.5, 5.76, 15.67], [4.23, 7.07, 15.67], [2.49, 7.2, 16.5], [4.99, 5.76, 17.08], [3.25, 8.5, 17.9], [0.98, 7.2, 17.9], [3.24, 5.88, 17.91], [9.97, 0.0, 18.72], [2.49, 7.18, 19.3], [4.22, 7.29, 20.14], [6.53, 0.01, 20.12], [6.7, 5.66, 20.14], [4.97, 5.76, 21.13], [-0.0, 0.01, 21.49], [5.69, 7.14, 22.39], [3.43, 5.68, 22.38], [5.82, 4.44, 22.35], [2.54, 7.2, 22.66], [-2.27, 6.5, 45.29], [-0.84, 8.14, 43.92], [-0.13, 6.09, 42.55], [-2.28, 6.5, 39.54], [-0.85, 8.15, 38.17], [-0.14, 6.09, 36.8], [-2.28, 6.5, 33.8], [-0.85, 8.15, 32.43], [-0.14, 6.09, 31.06], [-2.29, 6.52, 28.04], [-0.83, 8.15, 26.67], [-0.13, 6.1, 25.31], [4.14, 5.27, 45.29], [5.57, 6.91, 43.92], [6.28, 4.86, 42.55], [4.13, 5.27, 39.54], [5.56, 6.92, 38.17], [6.27, 4.86, 36.8], [4.13, 5.27, 33.8], [5.56, 6.92, 32.43], [6.27, 4.86, 31.06], [4.13, 5.3, 28.05], [5.57, 6.91, 26.63], [6.27, 4.85, 25.3], [6.99, 2.8, 45.29], [-1.55, 4.44, 43.92], [-0.85, 2.39, 42.55], [6.98, 2.8, 39.54], [-1.56, 4.45, 38.17], [-0.85, 2.39, 36.8], [6.98, 2.8, 33.8], [-1.56, 4.45, 32.43], [-0.85, 2.39, 31.06], [7.02, 2.8, 28.03], [-1.57, 4.48, 26.66], [-0.8, 2.42, 25.26], [0.58, 4.04, 45.29], [2.01, 5.67, 43.92], [2.72, 3.62, 42.55], [0.57, 4.04, 39.54], [2.0, 5.68, 38.17], [2.71, 3.62, 36.8], [0.57, 4.04, 33.8], [2.0, 5.68, 32.43], [2.71, 3.62, 31.06], [0.56, 4.02, 28.06], [1.97, 5.65, 26.7], [2.72, 3.63, 25.33], [3.43, 1.57, 45.29], [4.86, 3.21, 43.92], [5.56, 1.16, 42.55], [3.42, 1.57, 39.54], [4.85, 3.21, 38.17], [5.56, 1.16, 36.8], [3.42, 1.57, 33.8], [4.85, 3.21, 32.43], [5.56, 1.16, 31.06], [3.42, 1.56, 28.07], [4.84, 3.23, 26.71], [5.54, 1.18, 25.31], [1.29, 7.74, 45.29], [7.71, 0.74, 43.92], [3.43, 7.32, 42.55], [1.28, 7.74, 39.54], [7.69, 0.75, 38.17], [3.42, 7.33, 36.8], [1.28, 7.74, 33.8], [7.69, 0.75, 32.43], [3.42, 7.33, 31.06], [1.31, 7.76, 28.04], [7.67, 0.76, 26.63], [3.37, 7.31, 25.25], [-0.13, 0.34, 45.29], [1.3, 1.97, 43.92], [-2.98, 8.56, 42.55], [-0.14, 0.34, 39.54], [1.28, 1.98, 38.17], [-2.99, 8.56, 36.8], [-0.14, 0.34, 33.8], [1.28, 1.98, 32.43], [-2.99, 8.56, 31.06], [-0.16, 0.33, 27.99], [1.32, 1.98, 26.68], [-2.97, 8.56, 25.29]], "largest_force_eV_per_A": 0.054}, "notes_on_the_results": {"warnings": ["In the slab of HfS₂, the elements' potentials have shifted from the bulk's by amounts that differ by 0.36 eV, and their mean places its edges."]}, "run_times": ["structure search with the learned potential PET-MAD and D3 (244 atoms): 718 s on 16 vCPUs (AMD EPYC).", "r²SCAN+rVV10 potentials and edges of a bulk crystal in our DFT code, 2 runs (3 to 10 atoms): 5 s each on 16 vCPUs (AMD EPYC).", "HSE06 band edges of a bulk crystal in our DFT code, 2 runs (3 to 10 atoms): 7 to 8 s each on 16 vCPUs (AMD EPYC).", "r²SCAN+rVV10 relaxation of a slab in our DFT code, 3 runs (84 to 244 atoms): 32 to 755 s each on 16 vCPUs (AMD EPYC).", "r²SCAN+rVV10 single point of a slab in our DFT code (244 atoms): 471 s on 60 vCPUs (AMD EPYC).", "r²SCAN+rVV10 single point of a slab in our DFT code, 2 runs (84 to 160 atoms): 90 to 182 s each on 16 vCPUs (AMD EPYC)."]}